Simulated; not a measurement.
{"formula": "VRhZn", "space_group": "P4/nmm", "property": "plasma frequency and Fermi velocity", "method": {"name": "r²SCAN", "program": "The DFT code and BoltzTraP2 26.3.1", "known_error": "In our tests on 28 metals, its plasma frequencies missed the measured ones by 13% in the median and were mostly too high, most of all in the magnets Fe and FeSn, at 1.7 and 2.6 times the measured."}, "notes": ["BoltzTraP2 interpolated the bands from 4140 irreducible k-points. The sums over the Fermi surface are at 300 K, without spin–orbit coupling. The plasma frequency is Drude's, unscreened. All electrons are taken to have one mean free path λ, which isn't calculated. Correlations that make electrons heavier are left out."], "structure": {"origin_choice": 2, "cell": {"a": 2.972, "c": 9.097}, "sites": [["V", "2c", 0.25, 0.25, 0.0837], ["Rh", "2c", 0.25, 0.25, 0.7579], ["Zn", "2c", 0.25, 0.25, 0.4162]], "relaxed_in": "r²SCAN", "starting_structure": "a guess, made by putting other elements into another crystal's structure, and relaxing or resizing it with learned potentials"}, "values": {"plasma_frequency_eV": 2.66, "rms_fermi_velocity_1e5_m_per_s": 2.91, "resistivity_times_mean_free_path_1e-16_ohm_m2": 23.8, "lowest_plasma_frequency_eV": 1.41, "highest_plasma_frequency_eV": 3.1, "resistivity_times_mean_free_path_along_best_axis_1e-16_ohm_m2": 16.8, "resistivity_times_mean_free_path_along_worst_axis_1e-16_ohm_m2": 134}, "ground_state": {"method": "r²SCAN", "program": "dft", "energy_above_hull_meV_per_atom": 6, "magnetic_order": "none"}, "notes_on_the_results": {"notes": ["The plasma frequency is 3.10 eV in the ab plane and 1.41 along c, with a root mean square of 2.66. On their own k-mesh, these sums have 0.43 states per eV and atom at the Fermi level.", "The resistivity times λ is 16.8 × 10⁻¹⁶ Ω m² in the ab plane and 134 along c, with a harmonic mean of 23.8."]}, "run_times": {"this_property": ["r²SCAN single point with band energies, 6 runs (6 atoms, 588 k-points): from 13 s (bands at 234 k-points) to 19 s (bands at 320 k-points) on 4 vCPUs (AMD EPYC), summing to 93 s.", "r²SCAN single point with band energies, 4 runs (6 atoms, 588 k-points): from 9 s (bands at 576 k-points) to 17 s (bands at 2,070 k-points) on 16 vCPUs (AMD EPYC), summing to 55 s.", "BoltzTraP2, band interpolation and Boltzmann transport, 4 runs (6 atoms, 4 bands): from 6 s (105 irreducible k-points) to 26 s (1,496 irreducible k-points) on 4 vCPUs (AMD EPYC), summing to 48 s.", "BoltzTraP2, band interpolation and Boltzmann transport (6 atoms, 4 bands, 4,140 irreducible k-points): 1.8 min on 32 vCPUs (AMD EPYC).", "Together these used 82 vCPU-minutes."]}}